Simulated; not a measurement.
{"series": "Selective deposition: Ru(tmm)(CO)₃ [tricarbonyl(trimethylenemethane)ruthenium] on a layer of each inhibitor on bare WC(0001), ending in W", "what_changes": "the inhibitor", "about": "These values are gathered from the members' own records, and the series may have further members that aren't given here. A pair of members is compared in the methods that have both. The methods disagree on it if two put it in opposite orders, each by more than any stated margin, and it's otherwise too close to tell if one is within that margin. Signs are counted likewise. A percentage is null where the mean size is within the margin. Agreement between methods doesn't show that they're right.", "quantities": [{"quantity": "the whole precursor's adsorption energy on the full layer, in eV", "methods_and_checks": ["Plane-wave PAW DFT on slabs in the DFT code. Learned potentials proposed the structures, r²SCAN+rVV10 converged them, and any other method is a single point on those. Energies have no zero-point terms. Each member has the fastest of its searched reactions, by transition-state theory at 250 °C and 10 Pa, so the sort can change along the series. A product can fall back until its by-product leaves, or until a further step uses it up, which is assumed to take a second. An H atom that splits off an arriving molecule on a metal is assumed not to return. The layer is one packing in a small periodic cell, on an ideal slab, and a missing molecule repeats in every cell. A real layer has a range of gaps, and boundaries and dirt, and can spread aside to make room. A co-reactant can also change it, as by hydrolysing a silane's remaining ligands. So these numbers don't say whether a real film grows. No barrier in a layer has been checked against a measurement. Forty cases on layers were searched again, from another seed and with twice the effort. In r²SCAN+rVV10, 76 bound states moved by 0.06 eV on average (5% of the binding), and three were lower by 0.2 to 0.9 eV. 126 reactions' tops moved by 0.15 eV (13% of their mean distance from the gas's level): 12 were lower by 0.2 to 1.3 eV, and 14 higher by 0.2 to 1.0. So the fastest rate at 250 °C moved over a hundredfold on 17 of 75 faces. Both searches share their potentials and their rules for sites, and can miss the same path. These are calculated steps on ideal slabs, and no forecast of whether or where a film grows, even where the methods agree. A rule that we built on such steps called 22 of 50 published cases of selective deposition rightly (44%), where always saying “no selectivity” gets 25."], "members": [{"member": "SiMe₃(NMe₂) [(dimethylamino)trimethylsilane]", "r²SCAN+rVV10": -3.58, "rev-vdW-DF2": -3.36, "optB88-vdW": -3.14}, {"member": "aniline", "r²SCAN+rVV10": -0.83, "rev-vdW-DF2": -0.69, "optB88-vdW": -0.97}], "agreement": {"margin": 0.1, "all methods": {"on_each_member's_sign": {"agree": 2, "disagree": 0}, "on_each_pair's_order": {"agree": 1, "disagree": 0}}, "rev-vdW-DF2 against r²SCAN+rVV10": {"on_each_member's_sign": {"agree": 2, "disagree": 0}, "on_each_pair's_order": {"agree": 1, "disagree": 0}, "mean_difference": 0.18, "mean_absolute_difference_as_percent_of_the_mean_size": 8.2, "mean_absolute_difference_in_changes_between_members_as_percent_of_their_mean_size": 2.9}, "optB88-vdW against r²SCAN+rVV10": {"on_each_member's_sign": {"agree": 2, "disagree": 0}, "on_each_pair's_order": {"agree": 1, "disagree": 0}, "mean_difference": 0.15, "mean_absolute_difference_as_percent_of_the_mean_size": 13.2, "mean_absolute_difference_in_changes_between_members_as_percent_of_their_mean_size": 21.1}}}, {"quantity": "the energy of the fastest reaction's top on the full layer, from the reactants, in eV", "methods_and_checks": ["Plane-wave PAW DFT on slabs in the DFT code. Learned potentials proposed the structures, r²SCAN+rVV10 converged them, and any other method is a single point on those. Energies have no zero-point terms. Each member has the fastest of its searched reactions, by transition-state theory at 250 °C and 10 Pa, so the sort can change along the series. A product can fall back until its by-product leaves, or until a further step uses it up, which is assumed to take a second. An H atom that splits off an arriving molecule on a metal is assumed not to return. The layer is one packing in a small periodic cell, on an ideal slab, and a missing molecule repeats in every cell. A real layer has a range of gaps, and boundaries and dirt, and can spread aside to make room. A co-reactant can also change it, as by hydrolysing a silane's remaining ligands. So these numbers don't say whether a real film grows. No barrier in a layer has been checked against a measurement. Forty cases on layers were searched again, from another seed and with twice the effort. In r²SCAN+rVV10, 76 bound states moved by 0.06 eV on average (5% of the binding), and three were lower by 0.2 to 0.9 eV. 126 reactions' tops moved by 0.15 eV (13% of their mean distance from the gas's level): 12 were lower by 0.2 to 1.3 eV, and 14 higher by 0.2 to 1.0. So the fastest rate at 250 °C moved over a hundredfold on 17 of 75 faces. Both searches share their potentials and their rules for sites, and can miss the same path. These are calculated steps on ideal slabs, and no forecast of whether or where a film grows, even where the methods agree. A rule that we built on such steps called 22 of 50 published cases of selective deposition rightly (44%), where always saying “no selectivity” gets 25."], "members": [{"member": "SiMe₃(NMe₂) [(dimethylamino)trimethylsilane]", "note": "Ru(tmm)(CO)₃ → Ru(tmm)(CO)₂* + CO*.", "r²SCAN+rVV10": -3.41, "rev-vdW-DF2": -3.2, "optB88-vdW": -2.98}, {"member": "aniline", "note": "[C₆H₆N]* + Ru(tmm)(CO)₃ → [C₆H₆N]Ru(tmm)(CO)₂* + CO, where the inhibitor's group is in square brackets.", "r²SCAN+rVV10": 0.88, "rev-vdW-DF2": 0.96, "optB88-vdW": 0.67}], "agreement": {"margin": 0.1, "all methods": {"on_each_member's_sign": {"agree": 2, "disagree": 0}, "on_each_pair's_order": {"agree": 1, "disagree": 0}}, "rev-vdW-DF2 against r²SCAN+rVV10": {"on_each_member's_sign": {"agree": 2, "disagree": 0}, "on_each_pair's_order": {"agree": 1, "disagree": 0}, "mean_difference": 0.145, "mean_absolute_difference_as_percent_of_the_mean_size": 6.8, "mean_absolute_difference_in_changes_between_members_as_percent_of_their_mean_size": 3.0}, "optB88-vdW against r²SCAN+rVV10": {"on_each_member's_sign": {"agree": 2, "disagree": 0}, "on_each_pair's_order": {"agree": 1, "disagree": 0}, "mean_difference": 0.11, "mean_absolute_difference_as_percent_of_the_mean_size": 14.9, "mean_absolute_difference_in_changes_between_members_as_percent_of_their_mean_size": 14.9}}}]}